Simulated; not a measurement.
{"series": "Ideal strengths of bcc W", "what_changes": "the load", "about": "These values are gathered from the members' own records, and the series may have further members that aren't given here. A pair of members is compared in the methods that have both. The methods disagree on it if two put it in opposite orders, each by more than any stated margin, and it's otherwise too close to tell if one is within that margin. Signs are counted likewise. A percentage is null where the mean size is within the margin. Agreement between methods doesn't show that they're right.", "quantities": [{"quantity": "the peak stress, in GPa", "methods_and_checks": [{"for": ["tension along [1 0 0]", "tension along [1 1 0]", "tension along [1 1 1]", "tension along [2 1 0]", "tension along [2 1 1]", "tension along [2 2 1]"], "about": "The ideal strength is the first peak of the true stress against the engineering strain, along a path that keeps the cell's periodicity and the symmetry that the load leaves. It is an upper bound for a crystal with no defects, and real ones usually fail far below it. Each functional followed its own path in VASP 6.6.1 (a patched build). On the cases calculated so far, the main method missed its check against published measurements, most of them taken from abstracts or at second hand: the limit in tension should be at least the strength of the best whiskers, nanowires and sheets, and was 2.4 times that at the median of 31 axes. But it was over 10% below in 5, mostly fcc metals along [1 1 0], whose measurements are themselves doubtful. Over all, the order was right in 84% of the pairs whose measurements differ by over 30%."}, {"for": ["compression along [1 0 0]", "compression along [1 1 0]", "compression along [1 1 1]", "uniaxial strain normal to (1 0 0)", "uniaxial strain normal to (1 1 0)", "uniaxial strain normal to (1 1 1)", "biaxial tension in (1 0 0)", "biaxial tension in (1 1 0)", "biaxial tension in (1 1 1)", "hydrostatic tension"], "about": "The ideal strength is the first peak of the true stress against the engineering strain, along a path that keeps the cell's periodicity and the symmetry that the load leaves. It is an upper bound for a crystal with no defects, and real ones usually fail far below it. Each functional followed its own path in VASP 6.6.1 (a patched build). Values of this sort haven't been checked against measurements."}, {"for": ["shear on (0 0 1) along [1 0 0]", "shear on (1 1 0) along [0 0 1]", "shear on (1 1 0) along [1 -1 0]", "shear on (1 1 0) along [1 -1 1]", "shear on (1 1 2) along [-1 -1 1]", "shear on (1 1 2) along [1 1 -1]", "shear on (1 2 3) along [-1 -1 1]", "shear on (1 2 3) along [1 1 -1]"], "about": "The ideal strength is the first peak of the true stress against the engineering strain, along a path that keeps the cell's periodicity and the symmetry that the load leaves. It is an upper bound for a crystal with no defects, and real ones usually fail far below it. Each functional followed its own path in VASP 6.6.1 (a patched build). On the cases calculated so far, the main method missed its check against published measurements, most of them taken from abstracts or at second hand: a crystal's lowest limit in shear differed from the stress at an indenter's first pop-in by 38% (1.9 GPa) at the median of 22 crystals, and was the higher in 12, and the order was right in 83% of the pairs whose measurements differ by over 30%."}], "members": [{"member": "tension along [1 0 0]", "r2SCAN": 32.5, "PBEsol": 29.9, "RPBE": 27.6}, {"member": "tension along [1 1 0]", "note": "In r²SCAN the path becomes unstable at about 20.7% strain and 51.0 GPa, which is 94% of its highest stress, by a long elastic wave that runs along about (0, -1, 0) in x, y and z and moves the atoms along (0, 0, 1). Beyond that the crystal would leave this path. It may fail there, or turn into a less symmetric form that carries more, which wasn't followed.", "r2SCAN": 54.3, "PBEsol": 53.3, "RPBE": 48.0}, {"member": "tension along [1 1 1]", "r2SCAN": 42.9, "PBEsol": 41.4, "RPBE": 38.2}, {"member": "tension along [2 1 0]", "r2SCAN": 32.4, "PBEsol": 30.2, "RPBE": 27.9}, {"member": "tension along [2 1 1]", "r2SCAN": 32.1, "PBEsol": 31.5, "RPBE": 28.4}, {"member": "tension along [2 2 1]", "r2SCAN": 44.2, "PBEsol": 43.0, "RPBE": 39.4}, {"member": "compression along [1 0 0]", "r2SCAN": 51.6, "PBEsol": 48.0, "RPBE": 44.7}, {"member": "compression along [1 1 0]", "r2SCAN": 39.5, "PBEsol": 38.6, "RPBE": 35.5}, {"member": "compression along [1 1 1]", "note": "In r²SCAN the path becomes unstable at about 17.5% strain and 164.0 GPa, which is 31% of its highest stress, by a long elastic wave that runs along about (0, 0, 1) in x, y and z and moves the atoms along (-0.5, 0.9, 0). Beyond that the crystal would leave this path. It may fail there, or turn into a less symmetric form that carries more, which wasn't followed. In r²SCAN there is no peak. The stress hadn't clearly fallen at a strain of 30.0%, where the path was ended. Its highest was 536.4 GPa. In PBEsol there is no peak. The stress hadn't clearly fallen at a strain of 30.0%, where the path was ended. Its highest was 556.8 GPa. In RPBE there is no peak. The stress hadn't clearly fallen at a strain of 30.0%, where the path was ended. Its highest was 504.7 GPa."}, {"member": "shear on (0 0 1) along [1 0 0]", "r2SCAN": 30.3, "PBEsol": 29.3, "RPBE": 26.9}, {"member": "shear on (1 1 0) along [0 0 1]", "r2SCAN": 30.3, "PBEsol": 29.5, "RPBE": 27.2}, {"member": "shear on (1 1 0) along [1 -1 0]", "r2SCAN": 20.6, "PBEsol": 19.6, "RPBE": 17.9}, {"member": "shear on (1 1 0) along [1 -1 1]", "r2SCAN": 19.0, "PBEsol": 18.6, "RPBE": 16.9}, {"member": "shear on (1 1 2) along [-1 -1 1]", "r2SCAN": 19.0, "PBEsol": 18.3, "RPBE": 16.7}, {"member": "shear on (1 1 2) along [1 1 -1]", "note": "In r²SCAN the path becomes unstable at about 29.7% strain and 26.5 GPa, which is 94% of its highest stress, by a long elastic wave that runs along about (0, -1, 0) in x, y and z and moves the atoms along (0.9, 0, 0.4). Beyond that the crystal would leave this path. It may fail there, or turn into a less symmetric form that carries more, which wasn't followed.", "r2SCAN": 28.3, "PBEsol": 27.3, "RPBE": 25.2}, {"member": "shear on (1 2 3) along [-1 -1 1]", "r2SCAN": 18.9, "PBEsol": 18.3, "RPBE": 16.7}, {"member": "shear on (1 2 3) along [1 1 -1]", "r2SCAN": 21.5, "PBEsol": 21.0, "RPBE": 19.1}, {"member": "uniaxial strain normal to (1 0 0)", "note": "In r²SCAN the path becomes unstable at about 17.9% strain and 51.1 GPa, which is 89% of its highest stress, by a soft phonon at q = (0, 0.5, -0.5). Beyond that the crystal would leave this path. It may fail there, or turn into a less symmetric form that carries more, which wasn't followed.", "r2SCAN": 57.3, "PBEsol": 54.7, "RPBE": 49.8}, {"member": "uniaxial strain normal to (1 1 0)", "note": "In r²SCAN the path becomes unstable at about 21.5% strain and 54.1 GPa, which is 96% of its highest stress, by a soft phonon at q = (1, 0, 0). Beyond that the crystal would leave this path. It may fail there, or turn into a less symmetric form that carries more, which wasn't followed.", "r2SCAN": 56.1, "PBEsol": 55.6, "RPBE": 50.0}, {"member": "uniaxial strain normal to (1 1 1)", "r2SCAN": 53.9, "PBEsol": 53.7, "RPBE": 48.2}, {"member": "biaxial tension in (1 0 0)", "r2SCAN": 35.8, "PBEsol": 33.9, "RPBE": 31.1}, {"member": "biaxial tension in (1 1 0)", "note": "In r²SCAN the path becomes unstable at about 9.6% strain and 29.9 GPa, which is 99% of its highest stress, by a long elastic wave that runs along about (-0.7, 0, 0.7) in x, y and z and moves the atoms along (0.7, 0, 0.7). Beyond that the crystal would leave this path. It may fail there, or turn into a less symmetric form that carries more, which wasn't followed.", "r2SCAN": 30.2, "PBEsol": 30.2, "RPBE": 27.5}, {"member": "biaxial tension in (1 1 1)", "note": "In r²SCAN the path becomes unstable at about 11.9% strain and 46.3 GPa, which is 88% of its highest stress, by a soft phonon at q = (1, 0, 0). Beyond that the crystal would leave this path. It may fail there, or turn into a less symmetric form that carries more, which wasn't followed.", "r2SCAN": 52.8, "PBEsol": 52.3, "RPBE": 47.2}, {"member": "hydrostatic tension", "note": "In r²SCAN the path becomes unstable at about 10.2% strain and 50.1 GPa, which is 93% of its highest stress, by a soft phonon at q = (0.5, 0.5, 0). Beyond that the crystal would leave this path. It may fail there, or turn into a less symmetric form that carries more, which wasn't followed.", "r2SCAN": 54.1, "PBEsol": 54.2, "RPBE": 48.6}], "agreement": {"margin": 0.2, "all methods": {"on_each_member's_sign": {"agree": 23, "disagree": 0}, "on_each_pair's_order": {"agree": 238, "disagree": 5, "too_close_to_tell": 10}}, "PBEsol against r2SCAN": {"on_each_member's_sign": {"agree": 23, "disagree": 0}, "on_each_pair's_order": {"agree": 238, "disagree": 5, "too_close_to_tell": 10}, "mean_difference": -1.1, "mean_absolute_difference_as_percent_of_the_mean_size": 3.0, "mean_absolute_difference_in_changes_between_members_as_percent_of_their_mean_size": 6.4}, "RPBE against r2SCAN": {"on_each_member's_sign": {"agree": 23, "disagree": 0}, "on_each_pair's_order": {"agree": 239, "disagree": 2, "too_close_to_tell": 12}, "mean_difference": -4.3, "mean_absolute_difference_as_percent_of_the_mean_size": 11.5, "mean_absolute_difference_in_changes_between_members_as_percent_of_their_mean_size": 12.0}}}, {"quantity": "the strain at the peak, in per cent", "methods_and_checks": [{"for": ["tension along [1 0 0]", "tension along [1 1 0]", "tension along [1 1 1]", "tension along [2 1 0]", "tension along [2 1 1]", "tension along [2 2 1]"], "about": "The ideal strength is the first peak of the true stress against the engineering strain, along a path that keeps the cell's periodicity and the symmetry that the load leaves. It is an upper bound for a crystal with no defects, and real ones usually fail far below it. Each functional followed its own path in VASP 6.6.1 (a patched build). On the cases calculated so far, the main method missed its check against published measurements, most of them taken from abstracts or at second hand: the limit in tension should be at least the strength of the best whiskers, nanowires and sheets, and was 2.4 times that at the median of 31 axes. But it was over 10% below in 5, mostly fcc metals along [1 1 0], whose measurements are themselves doubtful. Over all, the order was right in 84% of the pairs whose measurements differ by over 30%."}, {"for": ["compression along [1 0 0]", "compression along [1 1 0]", "compression along [1 1 1]", "uniaxial strain normal to (1 0 0)", "uniaxial strain normal to (1 1 0)", "uniaxial strain normal to (1 1 1)", "biaxial tension in (1 0 0)", "biaxial tension in (1 1 0)", "biaxial tension in (1 1 1)", "hydrostatic tension"], "about": "The ideal strength is the first peak of the true stress against the engineering strain, along a path that keeps the cell's periodicity and the symmetry that the load leaves. It is an upper bound for a crystal with no defects, and real ones usually fail far below it. Each functional followed its own path in VASP 6.6.1 (a patched build). Values of this sort haven't been checked against measurements."}, {"for": ["shear on (0 0 1) along [1 0 0]", "shear on (1 1 0) along [0 0 1]", "shear on (1 1 0) along [1 -1 0]", "shear on (1 1 0) along [1 -1 1]", "shear on (1 1 2) along [-1 -1 1]", "shear on (1 1 2) along [1 1 -1]", "shear on (1 2 3) along [-1 -1 1]", "shear on (1 2 3) along [1 1 -1]"], "about": "The ideal strength is the first peak of the true stress against the engineering strain, along a path that keeps the cell's periodicity and the symmetry that the load leaves. It is an upper bound for a crystal with no defects, and real ones usually fail far below it. Each functional followed its own path in VASP 6.6.1 (a patched build). On the cases calculated so far, the main method missed its check against published measurements, most of them taken from abstracts or at second hand: a crystal's lowest limit in shear differed from the stress at an indenter's first pop-in by 38% (1.9 GPa) at the median of 22 crystals, and was the higher in 12, and the order was right in 83% of the pairs whose measurements differ by over 30%."}], "members": [{"member": "tension along [1 0 0]", "r2SCAN": 15.0, "PBEsol": 15.0, "RPBE": 15.0}, {"member": "tension along [1 1 0]", "note": "In r²SCAN the path becomes unstable at about 20.7% strain and 51.0 GPa, which is 94% of its highest stress, by a long elastic wave that runs along about (0, -1, 0) in x, y and z and moves the atoms along (0, 0, 1). Beyond that the crystal would leave this path. It may fail there, or turn into a less symmetric form that carries more, which wasn't followed.", "r2SCAN": 27.5, "PBEsol": 30.0, "RPBE": 27.5}, {"member": "tension along [1 1 1]", "r2SCAN": 25.0, "PBEsol": 25.0, "RPBE": 25.0}, {"member": "tension along [2 1 0]", "r2SCAN": 12.5, "PBEsol": 12.5, "RPBE": 12.5}, {"member": "tension along [2 1 1]", "r2SCAN": 16.2, "PBEsol": 15.8, "RPBE": 15.0}, {"member": "tension along [2 2 1]", "r2SCAN": 27.5, "PBEsol": 25.0, "RPBE": 26.4}, {"member": "compression along [1 0 0]", "r2SCAN": 10.9, "PBEsol": 11.0, "RPBE": 10.9}, {"member": "compression along [1 1 0]", "r2SCAN": 11.2, "PBEsol": 11.2, "RPBE": 11.1}, {"member": "compression along [1 1 1]", "note": "In r²SCAN the path becomes unstable at about 17.5% strain and 164.0 GPa, which is 31% of its highest stress, by a long elastic wave that runs along about (0, 0, 1) in x, y and z and moves the atoms along (-0.5, 0.9, 0). Beyond that the crystal would leave this path. It may fail there, or turn into a less symmetric form that carries more, which wasn't followed. In r²SCAN there is no peak. The stress hadn't clearly fallen at a strain of 30.0%, where the path was ended. Its highest was 536.4 GPa. In PBEsol there is no peak. The stress hadn't clearly fallen at a strain of 30.0%, where the path was ended. Its highest was 556.8 GPa. In RPBE there is no peak. The stress hadn't clearly fallen at a strain of 30.0%, where the path was ended. Its highest was 504.7 GPa."}, {"member": "shear on (0 0 1) along [1 0 0]", "r2SCAN": 24.5, "PBEsol": 23.5, "RPBE": 22.6}, {"member": "shear on (1 1 0) along [0 0 1]", "r2SCAN": 31.5, "PBEsol": 31.5, "RPBE": 31.5}, {"member": "shear on (1 1 0) along [1 -1 0]", "r2SCAN": 15.8, "PBEsol": 16.5, "RPBE": 15.8}, {"member": "shear on (1 1 0) along [1 -1 1]", "r2SCAN": 17.5, "PBEsol": 17.5, "RPBE": 17.5}, {"member": "shear on (1 1 2) along [-1 -1 1]", "r2SCAN": 17.5, "PBEsol": 17.5, "RPBE": 17.5}, {"member": "shear on (1 1 2) along [1 1 -1]", "note": "In r²SCAN the path becomes unstable at about 29.7% strain and 26.5 GPa, which is 94% of its highest stress, by a long elastic wave that runs along about (0, -1, 0) in x, y and z and moves the atoms along (0.9, 0, 0.4). Beyond that the crystal would leave this path. It may fail there, or turn into a less symmetric form that carries more, which wasn't followed.", "r2SCAN": 38.5, "PBEsol": 35.0, "RPBE": 35.0}, {"member": "shear on (1 2 3) along [-1 -1 1]", "r2SCAN": 17.5, "PBEsol": 17.5, "RPBE": 17.5}, {"member": "shear on (1 2 3) along [1 1 -1]", "r2SCAN": 22.5, "PBEsol": 21.0, "RPBE": 21.0}, {"member": "uniaxial strain normal to (1 0 0)", "note": "In r²SCAN the path becomes unstable at about 17.9% strain and 51.1 GPa, which is 89% of its highest stress, by a soft phonon at q = (0, 0.5, -0.5). Beyond that the crystal would leave this path. It may fail there, or turn into a less symmetric form that carries more, which wasn't followed.", "r2SCAN": 30.0, "PBEsol": 30.0, "RPBE": 30.0}, {"member": "uniaxial strain normal to (1 1 0)", "note": "In r²SCAN the path becomes unstable at about 21.5% strain and 54.1 GPa, which is 96% of its highest stress, by a soft phonon at q = (1, 0, 0). Beyond that the crystal would leave this path. It may fail there, or turn into a less symmetric form that carries more, which wasn't followed.", "r2SCAN": 27.0, "PBEsol": 27.0, "RPBE": 27.0}, {"member": "uniaxial strain normal to (1 1 1)", "r2SCAN": 33.0, "PBEsol": 30.0, "RPBE": 30.0}, {"member": "biaxial tension in (1 0 0)", "r2SCAN": 9.0, "PBEsol": 8.6, "RPBE": 8.7}, {"member": "biaxial tension in (1 1 0)", "note": "In r²SCAN the path becomes unstable at about 9.6% strain and 29.9 GPa, which is 99% of its highest stress, by a long elastic wave that runs along about (-0.7, 0, 0.7) in x, y and z and moves the atoms along (0.7, 0, 0.7). Beyond that the crystal would leave this path. It may fail there, or turn into a less symmetric form that carries more, which wasn't followed.", "r2SCAN": 10.0, "PBEsol": 10.8, "RPBE": 10.8}, {"member": "biaxial tension in (1 1 1)", "note": "In r²SCAN the path becomes unstable at about 11.9% strain and 46.3 GPa, which is 88% of its highest stress, by a soft phonon at q = (1, 0, 0). Beyond that the crystal would leave this path. It may fail there, or turn into a less symmetric form that carries more, which wasn't followed.", "r2SCAN": 20.0, "PBEsol": 20.0, "RPBE": 20.0}, {"member": "hydrostatic tension", "note": "In r²SCAN the path becomes unstable at about 10.2% strain and 50.1 GPa, which is 93% of its highest stress, by a soft phonon at q = (0.5, 0.5, 0). Beyond that the crystal would leave this path. It may fail there, or turn into a less symmetric form that carries more, which wasn't followed.", "r2SCAN": 16.0, "PBEsol": 16.0, "RPBE": 16.0}], "agreement": {"margin": 2.0, "all methods": {"on_each_member's_sign": {"agree": 23, "disagree": 0}, "on_each_pair's_order": {"agree": 212, "disagree": 0, "too_close_to_tell": 41}}, "PBEsol against r2SCAN": {"on_each_member's_sign": {"agree": 23, "disagree": 0}, "on_each_pair's_order": {"agree": 212, "disagree": 0, "too_close_to_tell": 41}, "mean_difference": -0.357, "mean_absolute_difference_as_percent_of_the_mean_size": 3.4, "mean_absolute_difference_in_changes_between_members_as_percent_of_their_mean_size": 13.1}, "RPBE against r2SCAN": {"on_each_member's_sign": {"agree": 23, "disagree": 0}, "on_each_pair's_order": {"agree": 216, "disagree": 0, "too_close_to_tell": 37}, "mean_difference": -0.513, "mean_absolute_difference_as_percent_of_the_mean_size": 2.8, "mean_absolute_difference_in_changes_between_members_as_percent_of_their_mean_size": 10.3}}}]}